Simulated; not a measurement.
{"formula": "Y3MnInS7", "space_group": "P6_3", "property": "Bader charges", "method": {"name": "r²SCAN, with Bader's analysis of the density", "program": "our DFT code", "known_error": "In our tests on over 100 crystals, our DFT code's and VASP's mean charges of an element differed by 0.01 e in the median, and by about 0.3 e at most, in perchlorates, where our DFT code's match a calculation with all the electrons."}, "notes": ["Sites are numbered by element in the order of the structure's list, and are given only where an element's atoms differ by 0.05 e or more.", "A Bader charge is not an oxidation state: in a salt it's usually smaller, and in an alloy it also counts how the atoms share the space.", "Our own script averages the atoms' charges, and gives any maximum of the density on a bond between two like atoms of a non-metal or metalloid to those atoms.", "The remaining notes are on the crystal's structure and ground state.", "r²SCAN can choose the wrong magnetic order, or give one to a crystal that really has none."], "caution": "The crystal's structure or ground state is in some doubt; see the notes after the results.", "values": {"mean_charges_e": {"Y": 2.06, "Mn": 1.21, "In": 1.35, "S": -1.25}, "charges_of_unlike_sites_e": {"S1": -1.18, "S2": -1.19, "S3": -1.33}, "mean_basin_volumes_Å3": {"Y": 14.8, "Mn": 11.0, "In": 16.6, "S": 26.9}}, "structure": {"cell": {"a": 9.745, "c": 6.328}, "sites": [["Y", "6c", 0.1522, 0.3783, 0], ["Mn", "2a", 0, 0, 0.3263], ["In", "2b", "1/3", "2/3", 0.4346], ["S", "2b", "1/3", "2/3", 0.8136], ["S", "6c", 0.0796, 0.5683, 0.25], ["S", "6c", 0.1078, 0.2408, 0.5964]], "relaxed_in": "r²SCAN", "starting_structure": "a guess, made by putting other elements into a known structure and scaling its cell"}, "ground_state": {"method": "r²SCAN", "program": "our DFT code", "energy_above_hull_meV_per_atom": 49, "magnetic_order": "antiferromagnetic"}, "notes_on_the_results": {"notes": ["The remaining notes are on the crystal's structure and ground state.", "Without a U, the gap in r²SCAN of a compound with moments on an open d shell can be several times too narrow."]}, "run_times": {"this_property": ["Our DFT code, r²SCAN single point with Bader charges (24 atoms, 96 k-points, spin-polarised): 53 s on 16 vCPUs (AMD EPYC)."]}}